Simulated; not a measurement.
{"series": "Reactions of Ti(N(CH3)2)3Cp in the gas: exchange at Ti–Cp", "what_changes": "the other molecule", "about": "These values are gathered from the members' own records, and the series may have further members that aren't given here. A pair of members is compared in the methods that have both. The methods disagree on it if two put it in opposite orders, each by more than any stated margin, and it's otherwise too close to tell if one is within that margin. Signs are counted likewise. A percentage is null where the mean size is within the margin. Agreement between methods doesn't show that they're right.", "quantities": [{"quantity": "the reaction's enthalpy at 298 K, in kJ/mol", "methods_and_checks": ["Single points in def2-TZVPD in PySCF, on ωB97X-D3(BJ) structures (or in a few cases ωB97X-V's) that the learned potential OrbMol-v2 proposed, with harmonic thermal terms. Each is one reaction of free molecules in the gas, which was listed by rule, and the pair may react faster in another way. Against measurements on small molecules, ωB97M-V missed three of our five marks. Its reaction enthalpies are off by 7 kJ/mol on average (8%) in 27 cases with no transition metal, which passed, and by 20 (24%) in 14 with one, which missed. Its 16 rates of abstraction are off threefold on average, which passed. Its 12 other rates are off twentyfold, and their changes between like cases by 106%, which missed. The worst are its only two of transition metals: Ti(NMe2)4 with NH3 is ten million times too slow, for no known reason, and Fe(CO)4 with H2, which changes spin, 20,000 times too fast. Its 20 activation energies are off by 7 kJ/mol (42%), which missed. In that order CCSD(T), which lacks that Ti case, is off by 6%, 16%, elevenfold, eightfold and 21%. Four more cases have no calculated rate. Nearly all the rates are of silanes and germanes, and none is of Mo, W, Ru, Rh or Ir, nor of an exchange between centres, a silylation, an addition to an oxo or a transfer of O."], "members": [{"member": "Ti(N(CH3)2)3Cp + Al(CH3)3 → Ti(N(CH3)2)3(CH3) + Al(CH3)2Cp (Cp is cyclopentadienyl, C5H5)", "ωB97M-V": 70.0, "PW6B95-D3(BJ)": 71.4, "PBE0-D3(BJ)": 67.3, "r²SCAN-D4": 69.4}, {"member": "Ti(N(CH3)2)3Cp + AlCl3 → Ti(N(CH3)2)3Cl + AlCpCl2 (Cp is cyclopentadienyl, C5H5)", "note": "Its own record has doubts.", "ωB97M-V": -0.5, "PW6B95-D3(BJ)": -4.3, "PBE0-D3(BJ)": -11.2, "r²SCAN-D4": -8.5}, {"member": "Ti(N(CH3)2)3Cp + AlH3 → TiH(N(CH3)2)3 + AlH2Cp (Cp is cyclopentadienyl, C5H5)", "ωB97M-V": 58.4, "PW6B95-D3(BJ)": 60.0, "PBE0-D3(BJ)": 55.2, "r²SCAN-D4": 57.5}, {"member": "Ti(N(CH3)2)3Cp + CH3OH → Ti(N(CH3)2)3(CH3O) + CpH (Cp is cyclopentadienyl, C5H5)", "note": "Its own record has doubts.", "ωB97M-V": -6.3, "PW6B95-D3(BJ)": 4.7, "PBE0-D3(BJ)": -6.9, "r²SCAN-D4": -13.1}, {"member": "Ti(N(CH3)2)3Cp + HCOOH → Ti(N(CH3)2)3(HCOO) + CpH (Cp is cyclopentadienyl, C5H5)", "note": "Its own record has doubts.", "ωB97M-V": -27.0, "PW6B95-D3(BJ)": -16.8, "PBE0-D3(BJ)": -22.9, "r²SCAN-D4": -34.6}, {"member": "Ti(N(CH3)2)3Cp + HCl → Ti(N(CH3)2)3Cl + CpH (Cp is cyclopentadienyl, C5H5)", "note": "Its own record has doubts.", "ωB97M-V": -51.6, "PW6B95-D3(BJ)": -45.0, "PBE0-D3(BJ)": -56.1, "r²SCAN-D4": -59.6}, {"member": "Ti(N(CH3)2)3Cp + HI → Ti(N(CH3)2)3I + CpH (Cp is cyclopentadienyl, C5H5)", "note": "Its own record has doubts.", "ωB97M-V": -46.2, "PW6B95-D3(BJ)": -44.0, "PBE0-D3(BJ)": -55.0, "r²SCAN-D4": -52.9}, {"member": "Ti(N(CH3)2)3Cp + N2H4 → Ti(N(CH3)2)3(NH2NH) + CpH (Cp is cyclopentadienyl, C5H5)", "note": "Its own record has doubts.", "ωB97M-V": 42.9, "PW6B95-D3(BJ)": 53.8, "PBE0-D3(BJ)": 42.4, "r²SCAN-D4": 39.0}, {"member": "Ti(N(CH3)2)3Cp + SiH4 → Ti(N(CH3)2)3(SiH3) + CpH (Cp is cyclopentadienyl, C5H5)", "ωB97M-V": 134.8, "PW6B95-D3(BJ)": 138.4, "PBE0-D3(BJ)": 122.6, "r²SCAN-D4": 133.9}], "agreement": {"margin": 4.0, "all methods": {"on_each_member's_sign": {"agree": 7, "disagree": 1, "too_close_to_tell": 1}, "on_each_pair's_order": {"agree": 34, "disagree": 1, "too_close_to_tell": 1}}, "PW6B95-D3(BJ) against ωB97M-V": {"on_each_member's_sign": {"agree": 7, "disagree": 1, "too_close_to_tell": 1}, "on_each_pair's_order": {"agree": 34, "disagree": 1, "too_close_to_tell": 1}, "mean_difference": 4.86, "mean_absolute_difference_as_percent_of_the_mean_size": 11.7, "mean_absolute_difference_in_changes_between_members_as_percent_of_their_mean_size": 8.3}, "PBE0-D3(BJ) against ωB97M-V": {"on_each_member's_sign": {"agree": 8, "disagree": 0, "too_close_to_tell": 1}, "on_each_pair's_order": {"agree": 34, "disagree": 1, "too_close_to_tell": 1}, "mean_difference": -4.34, "mean_absolute_difference_as_percent_of_the_mean_size": 10.8, "mean_absolute_difference_in_changes_between_members_as_percent_of_their_mean_size": 8.7}, "r²SCAN-D4 against ωB97M-V": {"on_each_member's_sign": {"agree": 8, "disagree": 0, "too_close_to_tell": 1}, "on_each_pair's_order": {"agree": 36, "disagree": 0}, "mean_difference": -4.82, "mean_absolute_difference_as_percent_of_the_mean_size": 9.9, "mean_absolute_difference_in_changes_between_members_as_percent_of_their_mean_size": 5.1}}}, {"quantity": "the enthalpy of the fastest path's highest saddle over the free reactants at 298 K, in kJ/mol", "methods_and_checks": ["Single points in def2-TZVPD in PySCF, on ωB97X-D3(BJ) structures (or in a few cases ωB97X-V's) that the learned potential OrbMol-v2 proposed, with harmonic thermal terms. Each is one reaction of free molecules in the gas, which was listed by rule, and the pair may react faster in another way. Against measurements on small molecules, ωB97M-V missed three of our five marks. Its reaction enthalpies are off by 7 kJ/mol on average (8%) in 27 cases with no transition metal, which passed, and by 20 (24%) in 14 with one, which missed. Its 16 rates of abstraction are off threefold on average, which passed. Its 12 other rates are off twentyfold, and their changes between like cases by 106%, which missed. The worst are its only two of transition metals: Ti(NMe2)4 with NH3 is ten million times too slow, for no known reason, and Fe(CO)4 with H2, which changes spin, 20,000 times too fast. Its 20 activation energies are off by 7 kJ/mol (42%), which missed. In that order CCSD(T), which lacks that Ti case, is off by 6%, 16%, elevenfold, eightfold and 21%. Four more cases have no calculated rate. Nearly all the rates are of silanes and germanes, and none is of Mo, W, Ru, Rh or Ir, nor of an exchange between centres, a silylation, an addition to an oxo or a transfer of O."], "members": [{"member": "Ti(N(CH3)2)3Cp + AlH3 → TiH(N(CH3)2)3 + AlH2Cp (Cp is cyclopentadienyl, C5H5)", "ωB97M-V": 10.4, "PW6B95-D3(BJ)": -1.9, "PBE0-D3(BJ)": -1.5, "r²SCAN-D4": -4.1}, {"member": "Ti(N(CH3)2)3Cp + CH3OH → Ti(N(CH3)2)3(CH3O) + CpH (Cp is cyclopentadienyl, C5H5)", "note": "Its own record has doubts.", "ωB97M-V": 64.9, "PW6B95-D3(BJ)": 69.5, "PBE0-D3(BJ)": 52.6, "r²SCAN-D4": 39.3}, {"member": "Ti(N(CH3)2)3Cp + HCOOH → Ti(N(CH3)2)3(HCOO) + CpH (Cp is cyclopentadienyl, C5H5)", "note": "Its own record has doubts.", "ωB97M-V": 76.0, "PW6B95-D3(BJ)": 75.9, "PBE0-D3(BJ)": 61.3, "r²SCAN-D4": 42.0}, {"member": "Ti(N(CH3)2)3Cp + HI → Ti(N(CH3)2)3I + CpH (Cp is cyclopentadienyl, C5H5)", "note": "Its own record has doubts.", "ωB97M-V": 100.5, "PW6B95-D3(BJ)": 92.5, "PBE0-D3(BJ)": 82.0, "r²SCAN-D4": 73.8}, {"member": "Ti(N(CH3)2)3Cp + N2H4 → Ti(N(CH3)2)3(NH2NH) + CpH (Cp is cyclopentadienyl, C5H5)", "note": "Its own record has doubts.", "ωB97M-V": 85.7, "PW6B95-D3(BJ)": 88.0, "PBE0-D3(BJ)": 62.9, "r²SCAN-D4": 54.1}, {"member": "Ti(N(CH3)2)3Cp + SiH4 → Ti(N(CH3)2)3(SiH3) + CpH (Cp is cyclopentadienyl, C5H5)", "ωB97M-V": 243.5, "PW6B95-D3(BJ)": 228.8, "PBE0-D3(BJ)": 210.4, "r²SCAN-D4": 215.1}], "agreement": {"margin": 4.0, "all methods": {"on_each_member's_sign": {"agree": 5, "disagree": 1}, "on_each_pair's_order": {"agree": 13, "disagree": 0, "too_close_to_tell": 2}}, "PW6B95-D3(BJ) against ωB97M-V": {"on_each_member's_sign": {"agree": 5, "disagree": 0, "too_close_to_tell": 1}, "on_each_pair's_order": {"agree": 15, "disagree": 0}, "mean_difference": -4.7, "mean_absolute_difference_as_percent_of_the_mean_size": 7.2, "mean_absolute_difference_in_changes_between_members_as_percent_of_their_mean_size": 11.6}, "PBE0-D3(BJ) against ωB97M-V": {"on_each_member's_sign": {"agree": 5, "disagree": 0, "too_close_to_tell": 1}, "on_each_pair's_order": {"agree": 14, "disagree": 0, "too_close_to_tell": 1}, "mean_difference": -18.9, "mean_absolute_difference_as_percent_of_the_mean_size": 19.5, "mean_absolute_difference_in_changes_between_members_as_percent_of_their_mean_size": 11.0}, "r²SCAN-D4 against ωB97M-V": {"on_each_member's_sign": {"agree": 5, "disagree": 1}, "on_each_pair's_order": {"agree": 14, "disagree": 0, "too_close_to_tell": 1}, "mean_difference": -26.8, "mean_absolute_difference_as_percent_of_the_mean_size": 27.7, "mean_absolute_difference_in_changes_between_members_as_percent_of_their_mean_size": 9.1}}}]}